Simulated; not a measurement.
{"formula": "Sr7Pd4O15", "space_group": "Pc", "property": "orbital make-up of the electronic states", "method": {"name": "r²SCAN, with Löwdin's projections of the states", "program": "our DFT code", "known_error": "In our tests on 61 crystals, our DFT code and VASP agreed within 0.05 eV on a centre and 1 point on a share nine times in ten, but another choice of orbitals often changes a share by 10 to 60% of itself, and typically moves a centre by 0.1 eV, or by 0.3 for an early metal's d and 0.7 for a metal's p."}, "notes": ["Our DFT code projects the states on free atoms' orbitals, made orthogonal by Löwdin's method, and our own script averages over energy, so counts and shares are approximate.", "A shell's centre is the mean energy of the middle 80% of its filled states, over all its element's atoms, and its marks are the means around their 10% and 90% points. Its count includes its share of the bonds, so a formally empty shell has one too.", "What a shell has below the lowest energy that is counted, as in the 2s bands of N, O and F, is left out, so its count can be short.", "Energies are from the valence-band top, and states are counted down to −12 eV. A shell may have gaps between its marks, so its centre is a mean and needn't be a level. Weight in a distant band can pull a mark far out, and the centre too.", "The shares of the highest filled and the lowest empty state are means over any states that are degenerate with them. Those within 0.3 eV can differ, since a flatter band nearby can outweigh that state.", "The rest of the states lies in shells that aren't named, such as most elements' outer s, or in no orbital, as between the atoms. Most metals' empty p shells aren't projected on, so their neighbours' counts and shares take in part of that weight.", "The empty d shell of Sr is projected on for the shares, and not for the counts.", "The d shell of Sr is wide enough to take in part of the neighbours' states, so its weight in the filled states can be too high.", "The remaining notes are on the crystal's structure and ground state.", "In our tests on compounds of Rh, Ir, Pd, Pt or Au with oxygen or a halogen, the gap in r²SCAN was typically 30 to 50% narrower than HSE06's, which may itself be too wide."], "structure": {"cell": {"a": 6.88, "b": 9.805, "c": 10.871, "beta": 92.24}, "sites": [["Sr", "2a", 0, 0.0562, 0], ["Sr", "2a", 0.0111, 0.4415, 0.9428], ["Sr", "2a", 0.1653, 0.258, 0.2752], ["Sr", "2a", 0.3626, 0.3993, 0.6648], ["Sr", "2a", 0.5031, 0.2394, 0.9641], ["Sr", "2a", 0.6447, 0.1092, 0.2737], ["Sr", "2a", 0.8444, 0.2365, 0.671], ["Pd", "2a", 0.2261, 0.0738, 0.7496], ["Pd", "2a", 0.4204, 0.0945, 0.5415], ["Pd", "2a", 0.5859, 0.4198, 0.3974], ["Pd", "2a", 0.7801, 0.4259, 0.1881], ["O", "2a", 0.0522, 0.4898, 0.1812], ["O", "2a", 0.1435, 0.2269, 0.8523], ["O", "2a", 0.1581, 0.1696, 0.5935], ["O", "2a", 0.2956, 0.0545, 0.3817], ["O", "2a", 0.3294, 0.0798, 0.1281], ["O", "2a", 0.3583, 0.47, 0.9362], ["O", "2a", 0.4268, 0.2735, 0.4606], ["O", "2a", 0.4991, 0.3635, 0.2199], ["O", "2a", 0.5036, 0.1503, 0.7211], ["O", "2a", 0.6733, 0.0205, 0.4973], ["O", "2a", 0.7051, 0.4187, 0.8101], ["O", "2a", 0.716, 0.4375, 0.5596], ["O", "2a", 0.8376, 0.2679, 0.0805], ["O", "2a", 0.8377, 0.3219, 0.3456], ["O", "2a", 0.9617, 0.0038, 0.2546]], "relaxed_in": "r²SCAN", "starting_structure": "a guess, made by putting other elements into another crystal's structure, and relaxing or resizing it with learned potentials"}, "values": {"filled_shells": {"Pd 4d": {"electrons_per_atom": 7.9, "centre_eV": -3.8, "lower_mark_eV": -5.9, "upper_mark_eV": -0.5}, "O 2p": {"electrons_per_atom": 5.1, "centre_eV": -2.32, "lower_mark_eV": -5.3, "upper_mark_eV": -0.5}}, "shares_within_0.3_eV_of_the_valence_band_top_percent": {"O 2p": 63, "Pd 4d": 31, "Sr 4d": 3, "the rest": 3}, "shares_within_0.3_eV_of_the_conduction_band_bottom_percent": {"O 2p": 46, "Pd 4d": 43, "Sr 4d": 3, "the rest": 8}, "shares_of_the_highest_filled_state_percent": {"O 2p": 66, "Pd 4d": 29, "Sr 4d": 3, "the rest": 2}, "shares_of_the_lowest_empty_state_percent": {"Pd 4d": 44, "O 2p": 43, "Sr 4d": 4, "the rest": 9}}, "ground_state": {"method": "r²SCAN", "program": "our DFT code", "energy_above_hull_meV_per_atom": 0, "magnetic_order": "none"}, "run_times": {"this_property": ["Our DFT code, r²SCAN single point with density of states, 2 runs (52 atoms, 36 k-points, 240-point k-mesh for the density of states): 6.2 to 7.9 min each on 16 vCPUs (AMD EPYC).", "Of these, the runs added for the analysis of the shells (methods run: r²SCAN) used 99 vCPU-minutes.", "Of these, the runs added for the analysis of the band edges (methods run: r²SCAN) used 2.1 vCPU-hours.", "A calculation may also rest on runs that weren't added for it."]}}